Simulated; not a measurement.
{"material": "Fm-3m ZrN(100) on R-3c IrF₃(01-12)", "family": "metals on semiconductors and insulators", "design": {"substrate": "IrF3", "film": "ZrN", "fit": 1}, "method": "One abrupt interface between two stoichiometric slabs in vacuum, at 0 K, with the film strained to the substrate. Indices are on the axes of each space group's standard setting. Each crystal was relaxed beforehand in r²SCAN+rVV10 in VASP. The learned potential PET-MAD ranked its faces and endings, and with D3 chose the arrangement, and but for magnetic metals and some other magnets set the film's thinning and inner displacements and each slab's far face, which DFT holds as they are. r²SCAN+rVV10 in our DFT code (PAW, 480 eV, dipole correction) relaxed up to 6 Å on each side of the interface, and the same atoms of each slab alone, for up to three pairs of endings. The values are those of the pair with the highest work of separation less the cost of its two cuts, which is the potential's less what the bare slabs gain in DFT. Band edges are those of the unstrained bulk crystals in HSE06, plus any spin–orbit shift from r²SCAN in VASP, lined up by the atoms' potentials in each slab's middle, and followed to the interface along any field there.", "check_against_measurements": {"summary": "The barriers were compared with published measurements on 249 pairs, whatever face was measured and with a pair's two barriers related by its measured gap, and were 0.45 eV off for electrons and 0.53 for holes (root mean square), with the largest misses on wide gaps. Their differences between two substrates under one metal beat predicting none, though for electrons only narrowly without the gaps of over 5 eV, but those between two metals on one substrate didn't: they were 0.44 eV off against 0.38, though 70% of those measured at 0.2 eV or more had the right sign. The works were compared with those of 62 pairs, mostly from liquid drops on ceramics or glass and then raised by 28% (the median by which the solid metals' calculated surface energies exceed their liquids' measured surface tensions), and were 0.76 J/m² too high on average, most of all on nitrides, SiC and diamond, and their differences were worse than predicting none (1.04 against 0.54 J/m²). The dipole is unchecked. Where two metals' barriers were calculated to differ by 0.65 eV or more, the measured difference was typically a third of that, so a ranking of metals is the calculation's, and may not hold in real contacts. The 25 electron barriers that were calculated at 0.6 eV or less, with 1.5 eV or more for holes, were 0.5 eV too low on average. About a fifth of the library was added after this comparison: most of its magnets, ordered alloys and semimetals, every crystal of over 24 atoms, and those with Pr, Nd or a noble gas. Eleven electron barriers with those metals, seven of them Cr's, were then 0.77 eV off, or 0.43 without Cr on BN, which was 2.2 eV too low. Three more were stopped unfinished.", "properties": {"electron barrier": {"bar": "missed, with an error in a change of substrate of 0.63 eV, against a bar of 0.40 and 1.31 for predicting no change", "least_change_taken_as_resolved": "0.65 eV"}, "hole barrier": {"bar": "missed, with an error in a change of substrate of 0.80 eV, against a bar of 0.40 and 1.71 for predicting no change", "least_change_taken_as_resolved": "0.8 eV"}}, "failed": {"a barrier's change between two metals on one substrate": "an error of 0.44 eV, against a bar of 0.40 and 0.38 for predicting no change", "work of separation": "an error in a change of 1.04 J/m², against a bar of 0.45 and 0.54 for predicting no change"}}, "known_limit": "Against measurements of liquid metals on crystals with a gap, this method's works of separation did worse than predicting no change. They are those of ideal, clean faces, and can be many times the measured ones, above all on diamond, SiC and nitrides. Our DFT code often warns that a k-mesh, which is shifted off Γ, lacks the crystal's symmetry. For 107 bulk crystals with that warning, the HSE06 gaps were within 0.1 eV of VASP's. Its effect on the slabs is untested.", "warnings": ["Nothing tests how far the two crystals would react in time, or whether this interface could be grown. Other faces, endings or oxygen contents can give very different values."], "caution": "Some of these results are doubtful; see the notes after them.", "substrate": {"formula": "IrF3", "space_group": "R-3c", "lattice_lengths_A": [4.888, 4.888, 13.604], "face": "(01-12)", "cells_in_the_ending": 1, "outer_planes_before_relaxing": "F, F₂ at 1.2 Å, Ir₂ at 1.8 Å, F₂ at 2.4 Å (the cut goes through a plane of F₂, and leaves it partly filled, with F)", "on_the_relaxed_bare_face": "each element's outermost atom lies at a depth of 0.0 Å for F and 1.7 Å for Ir", "hse06_gap_eV": 3.23, "r2scan_rvv10_gap_without_spin_orbit_coupling_eV": 1.74, "spin_orbit_coupling_included": true, "bare_ionisation_energy_eV": 8.37, "bare_electron_affinity_eV": 5.14}, "film": {"formula": "ZrN", "space_group": "Fm-3m", "lattice_lengths_A": [4.58, 4.58, 4.58], "face": "(100)", "cells_in_the_ending": 1, "outer_planes_before_relaxing": "ZrN, ZrN at 2.3 Å", "on_the_relaxed_bare_face": "each element's outermost atom lies at a depth of 0.0 Å for N and 0.1 Å for Zr", "note": "The lattice lengths are the unstrained crystal's, and the bare levels the strained film's.", "bare_work_function_eV": 2.15}, "fit": "5 cells of ZrN(100) on 2 of IrF₃(01-12), with [031] along [20-2-1], in 52.2 Å² and 156 atoms; the film is strained by +4.3% and −4.5% in the plane and +0.2% along its normal", "values": {"electron_barrier_eV": 2.22, "hole_barrier_eV": 1.01, "work_of_separation_J_per_m2": 2.65, "shortest_distance_across_A": 2.2, "interface_dipole_eV": -5.22}, "standard_errors": {}, "definitions": {"electron_barrier_eV": "The substrate's conduction edge less the Fermi level.", "hole_barrier_eV": "The Fermi level less the substrate's valence edge.", "work_of_separation_J_per_m2": "The energy to part the interface into two relaxed slabs, with the film still strained.", "shortest_distance_across_A": "The shortest distance between an atom of the substrate and one of the film.", "interface_dipole_eV": "How far joining raises the film's levels against the substrate's, from where a common vacuum level puts them."}, "search": ["the learned potential PET-MAD, with D3's dispersion, relaxed 32 placings, and has a work of separation of 2.41 J/m² for this one", "IrF₃ ends, before relaxing and in one cell of its face, in F, F₂ at 1.2 Å, Ir₂ at 1.8 Å, F₂ at 2.4 Å (the cut goes through a plane of F₂, and leaves it partly filled, with F)", "ZrN ends, before relaxing and in one cell of its face, in ZrN, ZrN at 2.3 Å"], "other_endings": [], "bonding": "shortest distance across 2.20 Å (Zr–F, the film's atom first); contacts within 1.17 times their covalent radii and 0.7 Å of both atoms' shortest: Zr–F 11.5 per nm² at 2.20–2.33 Å", "structure": {"cell_A": [[4.888, 5.341, 0.0], [-4.888, 5.341, 0.0], [0.0, 0.0, 48.0]], "symbols": "F F F Ir Ir F F F F F F Ir Ir F F F F F F Ir Ir F F F F F F Ir Ir F F F F F F Ir Ir F F F F F F Ir Ir F F F F F F Ir Ir F F F F F F Ir Ir F F F F F F Ir Ir F F F F F F Ir Ir F F F F F F Ir Ir F F F F F F Ir Ir F F F Zr N Zr N Zr N Zr N Zr N Zr N Zr N Zr N Zr N Zr N Zr N Zr N Zr N Zr N Zr N Zr N Zr N Zr N Zr N Zr N Zr N Zr N Zr N Zr N Zr N Zr N Zr N Zr N Zr N Zr N", "substrate_atoms": 96, "positions_from_the_learned_potential_A": [[-0.93, 7.91, 6.72], [1.53, 3.2, 7.74], [-4.18, 5.88, 7.71], [-0.09, 2.25, 8.41], [2.34, 4.91, 8.41], [-1.74, 6.65, 9.04], [-0.87, 9.32, 9.05], [1.57, 4.66, 10.23], [0.83, 1.97, 10.23], [-0.79, 5.35, 11.39], [-1.65, 8.02, 11.39], [2.45, 4.41, 12.03], [-0.0, 1.74, 12.03], [0.79, 3.47, 12.68], [-3.23, 6.14, 12.68], [-0.87, 6.86, 13.84], [3.31, 4.19, 13.84], [1.65, 2.24, 15.0], [0.79, 4.91, 15.0], [0.0, 1.3, 15.63], [2.44, 3.97, 15.63], [-1.65, 5.7, 16.27], [-0.79, 8.37, 16.27], [1.58, 3.75, 17.43], [0.87, 1.08, 17.43], [-0.79, 9.82, 18.59], [-1.65, 7.15, 18.59], [2.44, 3.54, 19.23], [0.0, 0.87, 19.23], [0.79, 2.6, 19.86], [1.65, 5.27, 19.86], [-0.87, 5.99, 21.02], [-1.58, 8.66, 21.02], [-3.23, 6.71, 22.19], [0.79, 4.04, 22.19], [0.01, 0.43, 22.83], [2.45, 3.1, 22.83], [3.26, 4.81, 23.47], [-0.79, 7.49, 23.48], [1.59, 2.87, 24.66], [-4.07, 5.54, 24.6], [-0.77, 8.8, 25.8], [-1.55, 6.13, 25.83], [-2.38, 7.84, 26.4], [-0.01, 10.42, 26.73], [0.94, 1.47, 27.34], [1.68, 4.18, 27.37], [-1.33, 7.45, 28.02], [-0.93, 2.57, 6.72], [1.53, 8.54, 7.74], [0.71, 5.88, 7.71], [-0.09, 7.6, 8.41], [-2.55, 4.91, 8.41], [3.15, 6.65, 9.04], [-0.87, 3.98, 9.05], [-3.32, 4.66, 10.23], [0.83, 7.31, 10.23], [4.1, 5.35, 11.39], [-1.65, 2.68, 11.39], [-2.44, 4.41, 12.03], [-0.0, 7.08, 12.03], [0.79, 8.81, 12.68], [1.65, 6.14, 12.68], [-0.87, 1.52, 13.84], [-1.58, 4.19, 13.84], [1.65, 7.58, 15.0], [-4.1, 4.91, 15.0], [0.0, 6.64, 15.63], [-2.44, 3.97, 15.63], [3.23, 5.7, 16.27], [-0.79, 3.03, 16.27], [-3.31, 3.75, 17.43], [0.87, 6.43, 17.43], [-0.79, 4.48, 18.59], [3.23, 7.15, 18.59], [-2.44, 3.54, 19.23], [0.0, 6.21, 19.23], [0.79, 7.94, 19.86], [-3.23, 5.27, 19.86], [4.02, 5.99, 21.02], [-1.58, 3.32, 21.02], [1.65, 6.71, 22.19], [0.79, 9.38, 22.19], [0.01, 5.77, 22.83], [-2.44, 3.1, 22.83], [-1.62, 4.8, 23.48], [-0.81, 2.14, 23.49], [1.62, 8.22, 24.65], [0.83, 5.53, 24.59], [-0.68, 3.47, 25.91], [3.26, 6.01, 25.94], [2.55, 7.83, 26.38], [-0.0, 5.19, 26.75], [0.96, 6.92, 27.25], [-3.1, 4.21, 27.18], [-1.46, 2.07, 28.11], [-3.8, 4.6, 41.08], [-1.85, 5.67, 41.28], [0.11, 1.4, 38.89], [-3.8, 4.6, 38.93], [-3.8, 4.6, 36.62], [-0.87, 8.87, 36.62], [0.11, 1.4, 34.32], [-3.8, 4.6, 34.32], [-3.8, 4.63, 32.03], [0.09, 1.38, 31.91], [0.09, 1.2, 29.44], [-3.75, 4.6, 29.8], [-0.87, 3.53, 41.08], [1.09, 4.6, 41.28], [-1.85, 5.67, 38.89], [-0.87, 3.53, 38.93], [-0.87, 3.53, 36.62], [2.06, 7.81, 36.62], [-1.85, 5.67, 34.32], [-0.87, 3.53, 34.32], [-0.86, 3.56, 32.04], [-1.84, 5.69, 31.94], [-1.74, 5.68, 29.47], [-0.89, 3.68, 29.91], [0.11, 6.74, 41.08], [2.06, 7.8, 41.28], [-0.87, 8.87, 38.89], [0.11, 6.74, 38.93], [0.11, 6.74, 36.62], [-1.85, 5.67, 36.62], [-0.87, 8.87, 34.32], [0.11, 6.74, 34.32], [0.1, 6.73, 32.05], [-0.87, 8.87, 31.92], [-0.87, 8.89, 29.6], [0.17, 6.74, 29.9], [3.04, 5.67, 41.08], [0.11, 1.4, 41.28], [2.06, 7.8, 38.89], [3.04, 5.67, 38.93], [3.04, 5.67, 36.62], [1.09, 4.6, 36.62], [2.06, 7.81, 34.32], [3.04, 5.67, 34.32], [3.05, 5.64, 32.03], [2.07, 7.8, 31.96], [2.06, 7.85, 29.78], [3.02, 5.56, 29.86], [2.06, 2.46, 41.08], [-0.87, 8.87, 41.28], [1.08, 4.6, 38.89], [2.06, 2.46, 38.93], [2.06, 2.46, 36.62], [0.11, 1.4, 36.62], [1.09, 4.6, 34.32], [2.06, 2.46, 34.32], [2.04, 2.45, 31.99], [1.08, 4.6, 31.95], [1.05, 4.57, 29.52], [1.95, 2.49, 29.85]], "relaxed_positions_A": [[-0.93, 7.91, 6.72], [1.53, 3.2, 7.74], [-4.18, 5.88, 7.71], [-0.09, 2.25, 8.41], [2.34, 4.91, 8.41], [-1.74, 6.65, 9.04], [-0.87, 9.32, 9.05], [1.57, 4.66, 10.23], [0.83, 1.97, 10.23], [-0.79, 5.35, 11.39], [-1.65, 8.02, 11.39], [2.45, 4.41, 12.03], [-0.0, 1.74, 12.03], [0.79, 3.47, 12.68], [-3.23, 6.14, 12.68], [-0.87, 6.86, 13.84], [3.31, 4.19, 13.84], [1.65, 2.24, 15.0], [0.79, 4.91, 15.0], [0.0, 1.3, 15.63], [2.44, 3.97, 15.63], [-1.65, 5.7, 16.27], [-0.79, 8.37, 16.27], [1.58, 3.75, 17.43], [0.87, 1.08, 17.43], [-0.79, 9.82, 18.59], [-1.65, 7.15, 18.59], [2.44, 3.54, 19.23], [0.0, 0.87, 19.23], [0.79, 2.6, 19.86], [1.65, 5.27, 19.86], [-0.87, 5.99, 21.02], [-1.58, 8.66, 21.02], [-3.23, 6.71, 22.19], [0.79, 4.04, 22.19], [0.01, 0.43, 22.84], [2.44, 3.1, 22.83], [3.25, 4.82, 23.48], [-0.8, 7.49, 23.49], [1.55, 2.89, 24.64], [-4.06, 5.57, 24.62], [-0.79, 8.82, 25.78], [-1.57, 6.14, 25.82], [-2.41, 7.85, 26.36], [-0.03, 10.41, 26.72], [0.94, 1.44, 27.34], [1.64, 4.2, 27.34], [-1.32, 7.47, 27.96], [-0.93, 2.57, 6.72], [1.53, 8.54, 7.74], [0.71, 5.88, 7.71], [-0.09, 7.6, 8.41], [-2.55, 4.91, 8.41], [3.15, 6.65, 9.04], [-0.87, 3.98, 9.05], [-3.32, 4.66, 10.23], [0.83, 7.31, 10.23], [4.1, 5.35, 11.39], [-1.65, 2.68, 11.39], [-2.44, 4.41, 12.03], [-0.0, 7.08, 12.03], [0.79, 8.81, 12.68], [1.65, 6.14, 12.68], [-0.87, 1.52, 13.84], [-1.58, 4.19, 13.84], [1.65, 7.58, 15.0], [-4.1, 4.91, 15.0], [0.0, 6.64, 15.63], [-2.44, 3.97, 15.63], [3.23, 5.7, 16.27], [-0.79, 3.03, 16.27], [-3.31, 3.75, 17.43], [0.87, 6.43, 17.43], [-0.79, 4.48, 18.59], [3.23, 7.15, 18.59], [-2.44, 3.54, 19.23], [0.0, 6.21, 19.23], [0.79, 7.94, 19.86], [-3.23, 5.27, 19.86], [4.02, 5.99, 21.02], [-1.58, 3.32, 21.02], [1.65, 6.71, 22.19], [0.79, 9.38, 22.19], [0.01, 5.77, 22.84], [-2.44, 3.1, 22.82], [-1.63, 4.81, 23.49], [-0.81, 2.15, 23.5], [1.59, 8.23, 24.64], [0.83, 5.56, 24.62], [-0.69, 3.51, 25.9], [3.25, 6.01, 25.9], [2.54, 7.83, 26.33], [-0.03, 5.22, 26.75], [0.96, 6.93, 27.22], [-3.1, 4.22, 27.13], [-1.44, 2.08, 28.05], [-3.77, 4.62, 41.04], [-1.82, 5.68, 41.24], [0.14, 1.41, 38.85], [-3.77, 4.61, 38.89], [-3.77, 4.62, 36.58], [-0.84, 8.89, 36.58], [0.14, 1.41, 34.28], [-3.77, 4.62, 34.28], [-3.77, 4.65, 31.99], [0.13, 1.39, 31.87], [0.13, 1.28, 29.47], [-3.71, 4.62, 29.76], [-0.84, 3.55, 41.04], [1.12, 4.62, 41.24], [-1.82, 5.68, 38.85], [-0.84, 3.55, 38.89], [-0.84, 3.55, 36.58], [2.09, 7.82, 36.58], [-1.82, 5.68, 34.28], [-0.84, 3.55, 34.28], [-0.83, 3.57, 31.99], [-1.82, 5.69, 31.9], [-1.71, 5.68, 29.41], [-0.85, 3.67, 29.87], [0.14, 6.75, 41.04], [2.09, 7.82, 41.24], [-0.84, 8.89, 38.85], [0.14, 6.75, 38.89], [0.14, 6.75, 36.58], [-1.82, 5.68, 36.58], [-0.84, 8.89, 34.28], [0.14, 6.75, 34.28], [0.12, 6.75, 32.0], [-0.84, 8.9, 31.88], [-0.84, 8.96, 29.51], [0.19, 6.76, 29.85], [3.07, 5.68, 41.04], [0.14, 1.41, 41.24], [2.09, 7.82, 38.85], [3.07, 5.68, 38.89], [3.07, 5.68, 36.58], [1.11, 4.62, 36.58], [2.09, 7.82, 34.28], [3.07, 5.68, 34.28], [3.07, 5.65, 31.99], [2.09, 7.82, 31.91], [2.09, 7.85, 29.73], [3.04, 5.59, 29.83], [2.09, 2.48, 41.04], [-0.84, 8.89, 41.24], [1.11, 4.62, 38.85], [2.09, 2.48, 38.89], [2.09, 2.48, 36.58], [0.14, 1.41, 36.58], [1.11, 4.62, 34.28], [2.09, 2.48, 34.28], [2.08, 2.47, 31.95], [1.11, 4.63, 31.92], [1.07, 4.6, 29.51], [1.98, 2.53, 29.81]], "largest_force_eV_per_A": 0.04}, "notes_on_the_results": {"warnings": ["The slab of IrF₃ carries a field, by which its levels are put 0.25 eV higher at the interface than in its middle. The values are less sure for that.", "Alone, the slab of IrF₃ has states deep in its gap, as a face that isn't fully reconstructed does. Its bare levels, the dipole and the work may therefore be far from a real surface's, and so may the line-up where the crystals hardly bond."]}, "run_times": ["structure search with the learned potential PET-MAD and D3 (156 atoms): 338 s on 16 vCPUs (Intel Xeon).", "r²SCAN+rVV10 potentials and edges of a bulk crystal in our DFT code (8 atoms): 5 s on 16 vCPUs (AMD EPYC).", "HSE06 band edges of a bulk crystal in our DFT code (8 atoms): 9 s on 16 vCPUs (AMD EPYC).", "r²SCAN+rVV10 relaxation of a slab in our DFT code, 3 runs (60 to 156 atoms): 25 to 224 s each on 16 vCPUs (AMD EPYC, Intel Xeon).", "r²SCAN+rVV10 single point of a slab in our DFT code (156 atoms): 294 s on 60 vCPUs (AMD EPYC).", "r²SCAN+rVV10 single point of a slab in our DFT code, 2 runs (60 to 96 atoms): 38 to 157 s each on 16 vCPUs (AMD EPYC)."]}